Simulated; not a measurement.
{"formula": "AgSeO4", "space_group": "Pnma", "property": "orbital make-up of the electronic states", "method": {"name": "r²SCAN, with Löwdin's projections of the states", "program": "our DFT code", "known_error": "In our tests on 61 crystals, our DFT code and VASP agreed within 0.05 eV on a centre and 1 point on a share nine times in ten, but another choice of orbitals often changes a share by 10 to 60% of itself, and typically moves a centre by 0.1 eV, or by 0.3 for an early metal's d and 0.7 for a metal's p."}, "notes": ["Our DFT code projects the states on free atoms' orbitals, made orthogonal by Löwdin's method, and our own script averages over energy, so counts and shares are approximate.", "A shell's centre is the mean energy of the middle 80% of its filled states, over all its element's atoms, and its marks are the means around their 10% and 90% points. Its count includes its share of the bonds, so a formally empty shell has one too.", "What a shell has below the lowest energy that is counted, as in the 2s bands of N, O and F, is left out, so its count can be short.", "Energies are from the valence-band top, and states are counted down to −12 eV. A shell may have gaps between its marks, so its centre is a mean and needn't be a level. Weight in a distant band can pull a mark far out, and the centre too.", "The shares of the highest filled and the lowest empty state are means over any states that are degenerate with them. Those within 0.3 eV can differ, since a flatter band nearby can outweigh that state.", "The rest of the states lies in shells that aren't named, such as most elements' outer s, or in no orbital, as between the atoms. Most metals' empty p shells aren't projected on, so their neighbours' counts and shares take in part of that weight.", "These states are calculated without spin–orbit coupling, which would split Se 4p.", "The remaining notes are on the crystal's structure and ground state.", "r²SCAN can choose the wrong magnetic order, or give one to a crystal that really has none."], "caution": "The crystal's structure or ground state is in some doubt; see the notes after the results.", "values": {"filled_shells": {"Ag 4d": {"electrons_per_atom": 9.4, "centre_eV": -2.77, "lower_mark_eV": -5.0, "upper_mark_eV": -0.9}, "Se 4p": {"electrons_per_atom": 1.4, "centre_eV": -6.12, "lower_mark_eV": -7.2, "upper_mark_eV": -2.9}, "O 2p": {"electrons_per_atom": 4.9, "centre_eV": -3.22, "lower_mark_eV": -7.0, "upper_mark_eV": -1.0}}, "shares_within_0.3_eV_of_the_valence_band_top_percent": {"O 2p": 57, "Ag 4d": 39, "Se 4p": 1, "the rest": 4}, "shares_within_0.3_eV_of_the_conduction_band_bottom_percent": {"Ag 4d": 49, "O 2p": 44, "Se 4p": 2, "the rest": 6}, "shares_of_the_highest_filled_state_percent": {"O 2p": 58, "Ag 4d": 39, "the rest": 3}, "shares_of_the_lowest_empty_state_percent": {"Ag 4d": 53, "O 2p": 39, "Se 4p": 3, "the rest": 5}}, "structure": {"cell": {"a": 9.139, "b": 7.383, "c": 5.261}, "sites": [["Ag", "4a", 0, 0, 0], ["Se", "4c", 0.1892, 0.25, 0.4499], ["O", "4c", 0.1296, 0.25, 0.7395], ["O", "4c", 0.3762, 0.25, 0.4394], ["O", "8d", 0.1454, 0.0603, 0.3023]], "relaxed_in": "r²SCAN", "starting_structure": "a guess, made by putting other elements into another crystal's structure, and relaxing or resizing it with learned potentials"}, "ground_state": {"method": "r²SCAN", "program": "our DFT code", "energy_above_hull_meV_per_atom": 20, "magnetic_order": "antiferromagnetic"}, "notes_on_the_results": {"notes": ["The remaining notes are on the crystal's structure and ground state.", "Learned potentials relaxed some other structures of this formula and put them higher, and DFT didn't calculate them, so one may still be lower.", "Without a U, the gap in r²SCAN of a compound with moments on an open d shell can be several times too narrow."]}, "run_times": {"this_property": ["Our DFT code, r²SCAN single point with density of states (24 atoms, 96 k-points, 528-point k-mesh for the density of states, spin-polarised): 2.8 min on 16 vCPUs (Intel Xeon)."]}}